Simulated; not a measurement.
{"formula": "Sr2ReO3N", "space_group": "Cmcm", "property": "magnetic ground state among collinear orders", "method": {"name": "r²SCAN", "program": "dft", "known_error": "On oxides and halides that come out as metals without a U in our tests, it told rightly whether a magnet has a net moment or is an antiferromagnet in 25 of 44, and gave moments to 32 of 38 that have no magnetic order. Its competing phases and elements may have used any of our builds. Put on one zero, their energies agreed within 0.13 meV per atom in nine of ten, but about one magnetic run in fifty ended in another state."}, "notes": ["The moments are spins alone, and a site's is that within a sphere whose radius is about 0.4 of its atom's shortest bond.", "A label such as O2 counts that element's sites, in the structure's order.", "The values with spin–orbit coupling rest on a further run, with no atom moved and the spins started along c. All the others leave it out.", "Without a U, r²SCAN can turn an insulating oxide or halide with moments into a metal."], "caution": "Some of these results are doubtful; see the notes after them.", "structure": {"cell": {"a": 12.852, "b": 5.514, "c": 5.475}, "sites": [["Sr", "8g", 0.1479, 0.234, 0.25], ["Re", "4c", 0, 0.7249, 0.25], ["O", "4a", 0, 0, 0], ["O", "8g", 0.1617, 0.757, 0.25], ["N", "4b", 0, 0.5, 0]], "relaxed_in": "r²SCAN", "starting_structure": "a guess, made by putting other elements into another crystal's structure, and relaxing or resizing it with learned potentials"}, "values": {"magnetic_order": "ferromagnetic", "kind_of_order_is_decided_in_this_method": false, "net_moment_μB_per_formula_unit": 0.45, "magnetisation_T": 0.054, "site_moments_μB": {"Re": 0.19, "O2": 0.03, "N": -0.04}, "spin_polarisation_at_fermi_level_percent": -84, "with_spin_orbit": {"sizes_of_spin_moments_μB": {"Re": 0.14}, "net_spin_moment_μB_per_formula_unit": 0.35}, "without_it_on_the_same_k_points": {"sizes_of_spin_moments_μB": {"Re": 0.18}, "net_spin_moment_μB_per_formula_unit": 0.43}, "list_of_orders": [{"order": "spins opposed in none of the Re–Re pairs at 3.69 Å, none at 4.09 Å and all at 6.99 Å", "energy_meV_per_magnetic_atom": -0.3}, {"order": "parallel spins", "energy_meV_per_magnetic_atom": 0}, {"order": "spins opposed in half of the Re–Re pairs at 3.69 Å, half at 4.09 Å and half at 6.99 Å", "energy_meV_per_magnetic_atom": 13.5}, {"order": "spins opposed in half of the Re–Re pairs at 3.69 Å, half at 4.09 Å and 1/4 at 6.99 Å", "energy_meV_per_magnetic_atom": 16.8}]}, "ground_state": {"method": "r²SCAN", "program": "dft", "energy_above_hull_meV_per_atom": 0}, "notes_on_the_results": {"notes": ["By their coarse meshes of k-points, the list's energies can be several meV off.", "The polarisation is averaged over about 0.1 eV, and is negative since it favours the minority spin.", "The magnetic order is undecided, since the lowest states are too close to rank with confidence. One of them has opposed spins and no net moment, and the values are for another. The pairs that O or N bridges at over 140° are Re–N–Re at 3.69 Å (180°); and Re–O–Re at 4.09 Å (180°). DFT often gives a metal weak moments that the real one lacks, so this one's may not be real.", "This is the lowest state found from ten collinear starts. The list's distances and energies, per Re, are from rougher runs with fewer k-points, on the structure relaxed from parallel spins. With the full k-points, and relaxed only where that promised a gain, the best other state lies 0.4 meV per Re higher. The list leaves out further states, from +18.4 up."]}}